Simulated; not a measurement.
{"formula": "Sc2TaRu3", "space_group": "Cmmm", "property": "plasma frequency and Fermi velocity", "method": {"name": "r²SCAN", "program": "The DFT code and BoltzTraP2 26.3.1", "known_error": "In our tests on 28 metals, its plasma frequencies missed the measured ones by 13% in the median and were mostly too high, most of all in the magnets Fe and FeSn, at 1.7 and 2.6 times the measured."}, "notes": ["BoltzTraP2 interpolated the bands from 478 irreducible k-points. The sums over the Fermi surface are at 300 K, without spin–orbit coupling. The plasma frequency is Drude's, unscreened. All electrons are taken to have one mean free path λ, which isn't calculated. Correlations that make electrons heavier are left out."], "caution": "The crystal's structure or ground state is in some doubt; see the notes after the results.", "values": {"plasma_frequency_eV": 5.09, "rms_fermi_velocity_1e5_m_per_s": 7.51, "resistivity_times_mean_free_path_1e-16_ohm_m2": 14.9, "lowest_plasma_frequency_eV": 4.97, "highest_plasma_frequency_eV": 5.24, "resistivity_times_mean_free_path_along_best_axis_1e-16_ohm_m2": 13.9, "resistivity_times_mean_free_path_along_worst_axis_1e-16_ohm_m2": 15.6}, "structure": {"cell": {"a": 4.491, "b": 13.461, "c": 6.379}, "sites": [["Sc", "2a", 0, 0, 0], ["Sc", "2d", 0, 0, 0.5], ["Sc", "4i", 0, 0.3337, 0], ["Ta", "4j", 0, 0.3346, 0.5], ["Ru", "4l", 0, 0.5, 0.2586], ["Ru", "8n", 0, 0.1699, 0.2617]], "relaxed_in": "r²SCAN", "starting_structure": "a guess, made by putting other elements into another crystal's structure, and relaxing or resizing it with learned potentials"}, "ground_state": {"method": "r²SCAN", "program": "dft", "energy_above_hull_meV_per_atom": 0, "magnetic_order": "none"}, "notes_on_the_results": {"notes": ["The plasma frequency is 5.24 eV along a, 5.06 along b and 4.97 along c, with a root mean square of 5.09. On their own k-mesh, these sums have 0.28 states per eV and atom at the Fermi level.", "The resistivity times λ is 13.9 × 10⁻¹⁶ Ω m² along a, 15.3 along b and 15.6 along c, with a harmonic mean of 14.9.", "The remaining notes are on the crystal's structure and ground state.", "Learned potentials relaxed some other structures of this formula and put them higher, and DFT didn't calculate them, so one may still be lower."]}, "run_times": {"this_property": ["r²SCAN single point with band energies, 5 runs (12 atoms, 216 k-points): from 12 s (bands at 83 k-points) to 24 s (bands at 320 k-points) on 16 vCPUs, summing to 88 s.", "BoltzTraP2, band interpolation and Boltzmann transport, 3 runs (12 atoms): from 8 s (7 bands, 192 irreducible k-points) to 13 s (6 bands, 83 irreducible k-points) on 4 vCPUs (Intel Xeon), summing to 33 s.", "Together these used 26 vCPU-minutes."]}}